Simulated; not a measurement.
{"formula": "Ag5BiF8", "space_group": "I-4", "property": "elastic stiffness", "method": {"name": "r²SCAN, from the stresses under strains of about 1% with the atoms relaxed, at 0 K", "program": "dft", "known_error": "In our tests of r²SCAN on semiconductors and insulators without moments, the bulk modulus was typically 6% from the measured one (167 crystals), and the shear modulus 4%, mostly too high (57)."}, "notes": ["The constants are the independent ones, in Voigt's notation, with x along a and y in the plane of a and b.", "The values leave out spin–orbit coupling.", "The remaining notes are on the crystal's structure and ground state.", "r²SCAN puts Cu's and Ag's filled d levels too high, so such a compound's gap is typically 1 to 2 eV too narrow, and can close."], "structure": {"cell": {"a": 7.301, "c": 7.365}, "sites": [["Ag", "2a", 0, 0, 0], ["Ag", "8g", 0.0927, 0.2504, 0.6635], ["Bi", "2c", 0, 0.5, 0.25], ["F", "8g", 0.0478, 0.3214, 0.9834], ["F", "8g", 0.0706, 0.2009, 0.3345]], "relaxed_in": "r²SCAN", "starting_structure": "a guess, made by putting other elements into another crystal's structure, and relaxing or resizing it with learned potentials"}, "values": {"bulk_modulus_GPa": null, "shear_modulus_GPa": null, "young_modulus_GPa": null, "poisson_ratio": null, "elastically_stable": null, "elastic_constants_GPa": {"C11": 75.0, "C12": 51.4, "C13": 54.9, "C33": 102, "C44": -0.4, "C66": 1.4, "C16": -2.9}, "density_g_per_cm3": 7.62}, "ground_state": {"method": "r²SCAN", "program": "dft", "energy_above_hull_meV_per_atom": 1, "magnetic_order": "none"}, "notes_on_the_results": {"notes": ["No moduli are given, since the strain ε₄ costs too little to tell whether the crystal is mechanically stable."]}, "run_times": {"this_property": ["r²SCAN relaxation in a fixed cell for the elastic constants, 5 runs (14 atoms, 96 k-points): from 8 s (1 step) to 47 s (6 steps) on 16 vCPUs (AMD EPYC), summing to 2.3 min."]}}